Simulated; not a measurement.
{"series": "Wet etching by two HF, with 3 further water molecules: Si–NHSiH₃, with OH or F on the centre", "what_changes": "the number of F groups on the centre", "about": "These values are gathered from the members' own records, and the series may have further members that aren't given here. A pair of members is compared in the methods that have both. The methods disagree on it if two put it in opposite orders, each by more than any stated margin, and it's otherwise too close to tell if one is within that margin. Signs are counted likewise. A percentage is null where the mean size is within the margin. Agreement between methods doesn't show that they're right.", "quantities": [{"quantity": "the free-energy barrier at 25 °C, in kJ/mol, as the largest rise from the separate reactants, their complex or an intermediate", "methods_and_checks": ["Each cluster is a free molecule, whose name gives the bond that breaks after a dash, or as atoms 1 and 2 of its SMILES, and one step's rate isn't a film's etch rate. The functionals' values are def2-TZVPD single points by PySCF 2.15.1, in SMD water unless another continuum is named, on B3LYP-D4's structures, which a learned potential proposed, and with B3LYP-D4's vibrations. Any CCSD(T) is Psi4 1.11's DLPNO, with MP2's correction to the basis limit and ωB97M-V's solvation. The separate reactants are the cluster alone, and the etchant with its waters, each at 1 mol/L but for water, which is pure. Every method's barrier is along the path whose top is the lowest found by ωB97M-V, though it may start from a minimum beside that path, and every method's highest free energy is on that same path, which needn't be the lowest by the other methods. These calculations missed their check against measurements. ωB97M-V's barriers are 13 kJ/mol (17%) off on average for molecules in water, and order 49 of 53 clearly different pairs rightly, but its differences are about as far off as the measured ones are large. Against films' etch rates it's 27 kJ/mol (30%) off for Si, Ge and their compounds, and 44 (54%) too low for metals' oxides. It orders only 24 of 35 clear pairs of films rightly, and wrongly makes nitride faster than silica in dilute HF, and Ge slower than Si in H₂O₂.", "The etchant's parts start together, and the cost of bringing them together from a dilute bath is left out."], "members": [{"member": "Si(OH)₃–NHSiH₃", "note": "Associative. Its zero leaves out the coming together of HF and HF from a dilute bath, whose free energy is +4 kJ/mol by ωB97M-V at 1 mol/L, from three waters round each.", "ωB97M-V": 32.3, "PBE0-D3(BJ)": 38.1, "r²SCAN-D4": 28.4, "LC-ωPBE-D3(BJ)": 38.4, "ωB97M-V in C-PCM": 34.5}, {"member": "Si(OH)₂F–NHSiH₃", "note": "Associative. Its zero leaves out the coming together of HF and HF from a dilute bath, whose free energy is +4 kJ/mol by ωB97M-V at 1 mol/L, from three waters round each.", "ωB97M-V": 39.7, "PBE0-D3(BJ)": 46.8, "r²SCAN-D4": 38.0, "LC-ωPBE-D3(BJ)": 45.1, "CCSD(T)": 45.6, "ωB97M-V in C-PCM": 45.6}, {"member": "Si(OH)F₂–NHSiH₃", "note": "Associative. Its zero leaves out the coming together of HF and HF from a dilute bath, whose free energy is +4 kJ/mol by ωB97M-V at 1 mol/L, from three waters round each.", "ωB97M-V": 39.0, "PBE0-D3(BJ)": 40.9, "r²SCAN-D4": 34.0, "LC-ωPBE-D3(BJ)": 40.5, "CCSD(T)": 50.3, "ωB97M-V in C-PCM": 49.9}, {"member": "SiF₃–NHSiH₃", "note": "Associative. Its zero leaves out the coming together of HF and HF from a dilute bath, whose free energy is +4 kJ/mol by ωB97M-V at 1 mol/L, from three waters round each. Its record lists a doubt.", "ωB97M-V": 41.6, "PBE0-D3(BJ)": 39.5, "r²SCAN-D4": 42.3, "LC-ωPBE-D3(BJ)": 43.2, "CCSD(T)": 38.9, "ωB97M-V in C-PCM": 46.6}], "agreement": {"margin": 4.0, "all methods": {"on_each_member's_sign": {"agree": 4, "disagree": 0}, "on_each_pair's_order": {"agree": 1, "disagree": 3, "too_close_to_tell": 2}}, "PBE0-D3(BJ) against ωB97M-V": {"on_each_member's_sign": {"agree": 4, "disagree": 0}, "on_each_pair's_order": {"agree": 1, "disagree": 0, "too_close_to_tell": 5}, "mean_difference": 3.17, "mean_absolute_difference_as_percent_of_the_mean_size": 11.1, "mean_absolute_difference_in_changes_between_members_as_percent_of_their_mean_size": 110.1}, "r²SCAN-D4 against ωB97M-V": {"on_each_member's_sign": {"agree": 4, "disagree": 0}, "on_each_pair's_order": {"agree": 3, "disagree": 0, "too_close_to_tell": 3}, "mean_difference": -2.48, "mean_absolute_difference_as_percent_of_the_mean_size": 7.4, "mean_absolute_difference_in_changes_between_members_as_percent_of_their_mean_size": 67.5}, "LC-ωPBE-D3(BJ) against ωB97M-V": {"on_each_member's_sign": {"agree": 4, "disagree": 0}, "on_each_pair's_order": {"agree": 2, "disagree": 0, "too_close_to_tell": 4}, "mean_difference": 3.65, "mean_absolute_difference_as_percent_of_the_mean_size": 9.6, "mean_absolute_difference_in_changes_between_members_as_percent_of_their_mean_size": 61.5}, "ωB97M-V in C-PCM against ωB97M-V": {"on_each_member's_sign": {"agree": 4, "disagree": 0}, "on_each_pair's_order": {"agree": 3, "disagree": 0, "too_close_to_tell": 3}, "mean_difference": 6.0, "mean_absolute_difference_as_percent_of_the_mean_size": 15.7, "mean_absolute_difference_in_changes_between_members_as_percent_of_their_mean_size": 94.4}, "CCSD(T) against ωB97M-V": {"on_each_member's_sign": {"agree": 3, "disagree": 0}, "on_each_pair's_order": {"agree": 0, "disagree": 0, "too_close_to_tell": 3}, "mean_difference": 4.83, "mean_absolute_difference_as_percent_of_the_mean_size": 16.5, "mean_absolute_difference_in_changes_between_members_as_percent_of_their_mean_size": null}}}, {"quantity": "the path's highest free energy above the separate reactants at 25 °C, in kJ/mol", "methods_and_checks": ["Each cluster is a free molecule, whose name gives the bond that breaks after a dash, or as atoms 1 and 2 of its SMILES, and one step's rate isn't a film's etch rate. The functionals' values are def2-TZVPD single points by PySCF 2.15.1, in SMD water unless another continuum is named, on B3LYP-D4's structures, which a learned potential proposed, and with B3LYP-D4's vibrations. Any CCSD(T) is Psi4 1.11's DLPNO, with MP2's correction to the basis limit and ωB97M-V's solvation. The separate reactants are the cluster alone, and the etchant with its waters, each at 1 mol/L but for water, which is pure. Every method's barrier is along the path whose top is the lowest found by ωB97M-V, though it may start from a minimum beside that path, and every method's highest free energy is on that same path, which needn't be the lowest by the other methods. These calculations missed their check against measurements. ωB97M-V's barriers are 13 kJ/mol (17%) off on average for molecules in water, and order 49 of 53 clearly different pairs rightly, but its differences are about as far off as the measured ones are large. Against films' etch rates it's 27 kJ/mol (30%) off for Si, Ge and their compounds, and 44 (54%) too low for metals' oxides. It orders only 24 of 35 clear pairs of films rightly, and wrongly makes nitride faster than silica in dilute HF, and Ge slower than Si in H₂O₂.", "The etchant's parts start together, and the cost of bringing them together from a dilute bath is left out."], "members": [{"member": "Si(OH)₃–NHSiH₃", "ωB97M-V": 32.3, "PBE0-D3(BJ)": 38.1, "r²SCAN-D4": 28.4, "LC-ωPBE-D3(BJ)": 38.4, "ωB97M-V in C-PCM": 34.5}, {"member": "Si(OH)₂F–NHSiH₃", "ωB97M-V": 39.7, "PBE0-D3(BJ)": 46.8, "r²SCAN-D4": 38.0, "LC-ωPBE-D3(BJ)": 45.1, "CCSD(T)": 45.6, "ωB97M-V in C-PCM": 45.6}, {"member": "Si(OH)F₂–NHSiH₃", "ωB97M-V": 39.0, "PBE0-D3(BJ)": 40.9, "r²SCAN-D4": 34.0, "LC-ωPBE-D3(BJ)": 40.5, "CCSD(T)": 50.3, "ωB97M-V in C-PCM": 49.9}, {"member": "SiF₃–NHSiH₃", "ωB97M-V": 30.3, "PBE0-D3(BJ)": 32.3, "r²SCAN-D4": 22.8, "LC-ωPBE-D3(BJ)": 32.2, "CCSD(T)": 38.9, "ωB97M-V in C-PCM": 43.5}], "agreement": {"margin": 4.0, "all methods": {"on_each_member's_sign": {"agree": 4, "disagree": 0}, "on_each_pair's_order": {"agree": 2, "disagree": 2, "too_close_to_tell": 2}}, "PBE0-D3(BJ) against ωB97M-V": {"on_each_member's_sign": {"agree": 4, "disagree": 0}, "on_each_pair's_order": {"agree": 3, "disagree": 0, "too_close_to_tell": 3}, "mean_difference": 4.2, "mean_absolute_difference_as_percent_of_the_mean_size": 11.9, "mean_absolute_difference_in_changes_between_members_as_percent_of_their_mean_size": 55.6}, "r²SCAN-D4 against ωB97M-V": {"on_each_member's_sign": {"agree": 4, "disagree": 0}, "on_each_pair's_order": {"agree": 4, "disagree": 0, "too_close_to_tell": 2}, "mean_difference": -4.53, "mean_absolute_difference_as_percent_of_the_mean_size": 12.8, "mean_absolute_difference_in_changes_between_members_as_percent_of_their_mean_size": 53.0}, "LC-ωPBE-D3(BJ) against ωB97M-V": {"on_each_member's_sign": {"agree": 4, "disagree": 0}, "on_each_pair's_order": {"agree": 3, "disagree": 0, "too_close_to_tell": 3}, "mean_difference": 3.73, "mean_absolute_difference_as_percent_of_the_mean_size": 10.5, "mean_absolute_difference_in_changes_between_members_as_percent_of_their_mean_size": 49.6}, "ωB97M-V in C-PCM against ωB97M-V": {"on_each_member's_sign": {"agree": 4, "disagree": 0}, "on_each_pair's_order": {"agree": 3, "disagree": 0, "too_close_to_tell": 3}, "mean_difference": 8.05, "mean_absolute_difference_as_percent_of_the_mean_size": 22.8, "mean_absolute_difference_in_changes_between_members_as_percent_of_their_mean_size": 108.9}, "CCSD(T) against ωB97M-V": {"on_each_member's_sign": {"agree": 3, "disagree": 0}, "on_each_pair's_order": {"agree": 2, "disagree": 0, "too_close_to_tell": 1}, "mean_difference": 8.6, "mean_absolute_difference_as_percent_of_the_mean_size": 23.7, "mean_absolute_difference_in_changes_between_members_as_percent_of_their_mean_size": 57.4}}}]}